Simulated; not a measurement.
{"formula": "Ba2Fe2Ge2N", "space_group": "C2/m", "property": "Bader charges", "method": {"name": "r²SCAN, with Bader's analysis of the density", "program": "our DFT code", "known_error": "In our tests on over 100 crystals, our DFT code's and VASP's mean charges of an element differed by 0.01 e in the median, and by about 0.3 e at most, in perchlorates, where our DFT code's match a calculation with all the electrons."}, "notes": ["A Bader charge is not an oxidation state: in a salt it's usually smaller, and in an alloy it also counts how the atoms share the space.", "Our own script averages the atoms' charges, and gives any maximum of the density on a bond between two like atoms of a non-metal or metalloid to those atoms.", "Electrons between the atoms, as in an electride, count as an atom's unless the density has a maximum there.", "The remaining notes are on the crystal's structure and ground state.", "r²SCAN can give a metal moments that are too large, or that the real one lacks, and can choose the wrong order."], "values": {"mean_charges_e": {"Ba": 1.28, "Fe": 0.43, "Ge": -0.98, "N": -1.45}, "mean_basin_volumes_Å3": {"Ba": 27.1, "Fe": 14.8, "Ge": 29.0, "N": 14.9}}, "structure": {"cell": {"a": 11.762, "b": 4.239, "c": 7.626, "beta": 124.5}, "sites": [["Ba", "4i", 0.4481, 0, 0.6988], ["Fe", "4i", 0.1741, 0, 0.0688], ["Ge", "4i", 0.202, 0, 0.7776], ["N", "2a", 0, 0, 0]], "relaxed_in": "r²SCAN", "starting_structure": "a guess, made by putting other elements into a structure that a learned potential had relaxed, and scaling its cell"}, "ground_state": {"method": "r²SCAN", "program": "our DFT code", "energy_above_hull_meV_per_atom": 7, "magnetic_order": "antiferromagnetic"}, "run_times": {"this_property": ["Our DFT code, r²SCAN single point with Bader charges (14 atoms, 320 k-points, spin-polarised): 45 s on 16 vCPUs (AMD EPYC)."]}}